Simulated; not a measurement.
{"reaction": "Mo(MeCp)(CO)(NO) + SiH3OH → MoH(OSiH3)(MeCp)(CO)(NO)", "site": "SiH3OH stands for a lone silanol, in its smallest model. The surface is silica.", "fragment": "Mo(MeCp)(CO)(NO) is a fragment of the precursor Mo(MeCp)(CO)2(NO), and the cost of making it is left out.", "what": "Oxidative addition. It breaks H–O, and makes Mo–H and Mo–O.", "abbreviations": {"MeCp": "methylcyclopentadienyl, C6H7"}, "about": "In area-selective deposition, unwanted growth often starts at a few sites or flaws of the surface that should stay bare. This is one first reaction at such a site, of a precursor, a fragment of one, an inhibitor, a co-reactant or a by-product. The second reactant is a small molecule that stands for one site of a surface, and its other groups only cap the bonds that would go on into the solid. It's free in the gas, so it lacks the solid's stiffness, crowding and neighbouring sites, and a cap that bends round and binds can set a value or a trend. Each molecule is taken as a monomer, though some dimerise, as many of Al's do. The entropies and rates are those of two free molecules, so they don't give a chance of sticking to a surface. The reaction was listed by rule, so the same pair may react faster in another way, and its molecules may never have been made. A complex may be held by a cap, and needn't be the lowest. Formulas show which atoms were joined at the start, and no multiple bonds.", "method": {"program": "PySCF 2.15.1, in Gaussian basis sets with density fitting. Elements beyond Kr have scalar-relativistic core potentials, and lighter ones no relativity.", "search": "The learned potential OrbMol-v2 searched each molecule's shapes, conformers and spins. It sought the path from random guesses with the bonds half made, and by drawing the free molecules together, and followed each saddle down on both sides. Isomers of one complex are taken to interconvert freely.", "structures": "The lowest few forms of each molecule and the lowest path's saddles were relaxed in ωB97X-D3(BJ), in def2-TZVP with def2-SVP on C and H. So were that path's intermediates, and the reactants' complex and the deepest one where the potential binds them by over 34 kJ/mol, in one whole spin. That functional also gave the harmonic vibrations (by finite differences), the dipoles, the Mayer bond orders and the Hirshfeld charges, whose free atoms are spherical, spin-restricted Hartree–Fock ones.", "energies": "Single points on those structures in def2-TZVPD, with no counterpoise correction. ωB97M-V is the main method, and each molecule has the spin that is lowest in it. Open shells are unrestricted, and so is a singlet saddle, pair's complex or molecule with a partly filled d shell, where ωB97X-D3(BJ) finds that lower. Those states were tested for stability only in that functional, from which the others start. The d⁰ molecules of Cr, Ru and Os were tested too, unless a doubt says otherwise, but are taken as open shells only where all four functionals prefer that by 8 kJ/mol or more, since exact exchange favours it. Other singlet molecules are restricted and untested. r²SCAN has no exact exchange, and usually puts barriers too low. Spin–orbit coupling is left out, but for the levels of free O, OH and halogen atoms, which are from separate first-order PBE0 runs in our DFT code.", "thermal_terms": "Ideal gases at 1 bar, of rigid rotors with unscaled harmonic vibrations, each in one conformer. The entropy of modes under about 100 cm⁻¹ is damped by Grimme's formula. All the methods share these terms.", "rates": "Transition-state theory from the free reactants over each saddle, with Eckart's tunnelling. That is in series with their meeting, as hard spheres 5 Å across, and with the products' parting, by detailed balance with such a meeting (or for a single product, with its falling apart at kT/h). They're forward rates, in the limit of high pressure, with any complex in a steady state. An error of 10 kJ/mol changes one eightfold at 300 °C. The shared entropies' error can be tenfold too, and isn't in the spread."}, "known_errors": ["Against measurements on small molecules, ωB97M-V missed three of our five marks. Its reaction enthalpies are off by 7 kJ/mol on average (8%) in 27 cases with no transition metal, which passed, and by 20 (24%) in 14 with one, which missed. Its 16 rates of abstraction are off threefold on average, which passed. Its 12 other rates are off twentyfold, and their changes between like cases by 106%, which missed. The worst are its only two of transition metals: Ti(NMe2)4 with NH3 is ten million times too slow, for no known reason, and Fe(CO)4 with H2, which changes spin, 20,000 times too fast. Its 20 activation energies are off by 7 kJ/mol (42%), which missed. In that order CCSD(T), which lacks that Ti case, is off by 6%, 16%, elevenfold, eightfold and 21%. Four more cases have no calculated rate. Nearly all the rates are of silanes and germanes, and none is of Mo, W, Ru, Rh or Ir, nor of an exchange between centres, a silylation, an addition to an oxo or a transfer of O.", "In 47 random cases with a rate, most of them small, a separate search from other random starts gave one over ten times higher in 1 (2%), by 300,000 times, and over ten times lower in 2.", "DFT refines only the potential's lowest saddle for a stage, unless that fails. ", "No site's model was checked against a measurement on a surface. So a small difference between two sites may be chance."], "molecules": {"Mo(MeCp)(CO)(NO)": {"spin": "singlet", "other_spins_over_it_kJ_mol": {"triplet": {"ωB97M-V": 20.3, "PW6B95-D3(BJ)": 29.6, "PBE0-D3(BJ)": 20.4, "r²SCAN-D4": 22.7}}, "charges_e": ["Mo +0.43"], "dipole_D": 4.03, "symmetry_number": 1}, "SiH3OH": {"spin": "singlet", "reacting_bonds": ["H–O 0.96 Å, order 0.94"], "dipole_D": 1.35, "symmetry_number": 1}, "MoH(OSiH3)(MeCp)(CO)(NO)": {"spin": "singlet", "reacting_bonds": ["Mo–H 1.69 Å, order 0.78", "Mo–O 2.04 Å, order 0.73"], "charges_e": ["Mo +0.51"], "dipole_D": 4.45, "symmetry_number": 1}}, "the_parted_bond_in_the_product": "H–O 3.48 Å, order 0.00", "reaction_enthalpy_at_298_K_kJ_mol": {"ωB97M-V": -111.5, "PW6B95-D3(BJ)": -103.9, "PBE0-D3(BJ)": -104.5, "r²SCAN-D4": -120.9, "range": "17.0 kJ/mol, 15% of their mean size", "signs": "agree"}, "of_which_zero_point_kJ_mol": 0.1, "reaction_entropy_at_298_K_J_mol_K": -178.8, "ωB97M-V_reaction_free_energy_at_1_bar_kJ_mol": {"100 °C": -44.1, "200 °C": -25.2, "300 °C": -6.5, "400 °C": 12.2}, "paths": [{"whole_spin": "singlet", "tries": 264, "path": "The lowest found. A lower one may exist.", "stages": [{"saddle_between": "the reactants' complex and the product, by descents on the potential, whose saddle is like this one", "imaginary_mode_cm-1": "1342i", "enthalpy_over_the_free_reactants_at_298_K_kJ_mol": {"ωB97M-V": -15.8, "PW6B95-D3(BJ)": -19.1, "PBE0-D3(BJ)": -30.0, "r²SCAN-D4": -44.6, "range": "28.8 kJ/mol, 105% of their mean size", "signs": "agree"}, "of_which_zero_point_kJ_mol": -4.9, "entropy_at_298_K_J_mol_K": -181.7, "parting": ["H–O 1.38 Å, order 0.28"], "forming": ["Mo–H 1.75 Å, order 0.45", "Mo–O 2.14 Å, order 0.47"], "other_bonds_between_the_two": ["C–H 1.72 Å, order 0.22"], "charge_on_the_first_reactants_atoms_e": 0.19, "structure_Å": "Mo 0.00 0.00 0.00; C 0.69 3.21 -0.99; H 1.14 3.48 -0.02; H 0.30 4.13 -1.45; H 1.49 2.81 -1.64; C -0.41 2.21 -0.82; C -0.86 1.28 -1.79; H -0.47 1.18 -2.81; C -1.92 0.51 -1.21; H -2.48 -0.28 -1.71; C -2.12 0.96 0.12; H -2.85 0.57 0.82; C -1.18 2.01 0.37; H -1.08 2.58 1.29; C 0.14 -1.74 -0.85; O 0.17 -2.76 -1.39; N -0.05 -0.75 1.61; O -0.23 -1.19 2.68; O 2.07 0.50 -0.22; H 1.49 -0.71 -0.57; Si 2.85 0.79 1.19; H 2.96 -0.44 2.02; H 4.22 1.31 0.89; H 2.11 1.82 1.97"}], "lowest_complexes_found": [{"what": "the reactants' complex", "enthalpy_over_the_free_reactants_at_298_K_kJ_mol": {"ωB97M-V": -159.4, "PW6B95-D3(BJ)": -154.0, "PBE0-D3(BJ)": -165.3, "r²SCAN-D4": -161.5, "range": "11.3 kJ/mol, 7% of their mean size", "signs": "agree"}, "entropy_at_298_K_J_mol_K": -184.2, "parting": ["H–O 0.96 Å, order 0.94"], "forming": ["Mo–H 3.59 Å, order 0.00", "Mo–O 3.38 Å, order 0.00"], "other_bonds_between_the_two": ["Mo–Si 2.48 Å, order 0.76", "Mo–H 1.73 Å, order 0.60"], "charge_on_the_first_reactants_atoms_e": 0.15}]}], "rates": {"°C": [100, 200, 300, 400], "log10_rate_constant_cm3_per_molecule_and_s": {"ωB97M-V": [-13.8, -14.1, -14.3, -14.5], "PW6B95-D3(BJ)": [-13.3, -13.8, -14.0, -14.2], "PBE0-D3(BJ)": [-11.8, -12.6, -13.0, -13.4], "r²SCAN-D4": [-9.9, -11.0, -11.7, -12.2], "range": [3.9, 3.1, 2.6, 2.3]}, "ωB97M-V_log10_chance_per_collision": [-4.3, -4.7, -5.0, -5.1], "ωB97M-V_limited_at_300_°C_by": "a saddle", "ωB97M-V_tunnelling_factor_at_the_highest_saddle": [1.0, 1.0, 1.0, 1.0]}, "doubts": ["Some of these results are doubtful; see the notes after them."], "notes_on_the_results": {"doubts": ["Its highest saddle lies below the free reactants in electronic energy, where transition-state theory overstates the rate. No barrier was sought on the way into the complex before it.", "The product's values are for its lowest isomer, whose new ligands are 138° apart. The path may end in a higher isomer that has them side by side, and no way between the two was sought."]}, "run_times": ["search over shapes, conformers and spins, with the learned potential OrbMol-v2, 3 runs (6 to 24 atoms): 14 to 154 s each on 4 vCPUs (AMD EPYC, Intel Xeon).", "ωB97X-D3(BJ) relaxations and vibrations, and single points in four functionals, in PySCF, 2 runs (18 to 24 atoms): 7,595 to 12,527 s each on 16 vCPUs (AMD EPYC, Intel Xeon).", "ωB97X-D3(BJ) relaxations and vibrations, and single points in four functionals, in PySCF (6 atoms): 55 s on 4 vCPUs (AMD EPYC).", "search for a reaction's path, with the learned potential OrbMol-v2, 3 runs (24 atoms): 755 to 1,345 s each on 16 vCPUs (AMD EPYC).", "ωB97X-D3(BJ) saddle search and vibrations, and single points in four functionals, in PySCF (24 atoms): 3,251 s on 16 vCPUs (Intel Xeon).", "ωB97X-D3(BJ) relaxation of a complex, its vibrations, and single points in four functionals, in PySCF (24 atoms): 4,558 s on 16 vCPUs (AMD EPYC)."]}